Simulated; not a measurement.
{"material": "Pnma NdGaO₃(100) on F-43m SiC(110)", "family": "junctions of semiconductors and insulators", "design": {"substrate": "SiC", "film": "NdGaO3", "fit": 1}, "method": "One abrupt interface between two stoichiometric slabs in vacuum, at 0 K, with the film strained to the substrate. Indices are on the axes of each space group's standard setting. Each crystal was relaxed beforehand in r²SCAN+rVV10 in VASP. The learned potential PET-MAD ranked its faces and endings, and with D3 chose the arrangement, and but for magnetic metals and some other magnets set the film's thinning and inner displacements and each slab's far face, which DFT holds as they are. r²SCAN+rVV10 in our DFT code (PAW, 480 eV, dipole correction) relaxed up to 6 Å on each side of the interface, and the same atoms of each slab alone, for up to three pairs of endings. The values are those of the pair with the highest work of separation less the cost of its two cuts, which is the potential's less what the bare slabs gain in DFT. That pair's bare film is then compared, by its shape, with a table, made once beforehand, of the substrates that this library's calculations relaxed for the same cut of its face. Here the most like of them lies clearly above the lowest in a cell that tiles this one, of those with no more paired anions. So the film is also started from that lowest slab, strained to fit, and relaxed and run in the same way as the search's. It ends 0.14 J/m² lower, so the work of separation, the film's bare levels and the dipole are that film's. The field that carries the film's band edges to the interface in the joined cell is still fitted with the search's own film. Band edges are those of the unstrained bulk crystals in HSE06, plus any spin–orbit shift, lined up by the atoms' potentials in each slab's middle, and followed to the interface along any field there. The spin–orbit shifts of NdGaO₃ are from r²SCAN in VASP.", "check_against_measurements": {"summary": "The valence offsets were compared with published measurements on 103 pairs, whatever face was measured, and the conduction offsets on 40, many of them derived from measured gaps. They were 0.91 and 0.93 eV off (root mean square). Half of the valence offsets were within 0.38 eV, but 19 missed by over 1 eV, and the worst by 3.9 eV. Sorted afterwards, those with a face that is said to be made neutral by a partly filled plane, or with a warning of a field, did no better than predicting no change, and those with a gap of over 6 eV were about 1.2 eV off. The work and the dipole are unchecked. About a fifth of the library was added after this comparison: most of its magnets, ordered alloys and semimetals, every crystal of over 24 atoms, and those with Pr, Nd or a noble gas.", "properties": {"valence offset": {"bar": "missed, with a mean error in a change of 0.92 eV, against a bar of 0.35 and 1.76 for predicting no change", "least_change_taken_as_resolved": "0.95 eV"}, "conduction offset": {"bar": "missed, with a mean error in a change of 0.70 eV, against a bar of 0.35 and 1.42 for predicting no change", "least_change_taken_as_resolved": "0.95 eV"}}}, "known_limit": "Our DFT code often warns that a k-mesh, which is shifted off Γ, lacks the crystal's symmetry. For 107 bulk crystals with that warning, the HSE06 gaps were within 0.1 eV of VASP's. Its effect on the slabs is untested.", "warnings": ["The 4f electrons of Nd are held in the core, as for a trivalent atom, by pslibrary's PAW files with an added f projector that was set by agreement with VASP.", "In real NdGaO₃, 4f levels can lie inside this gap, which may then be narrower by half an eV or more, and neither code has them.", "Nothing tests how far the two crystals would react in time, or whether this interface could be grown. Other faces, endings or oxygen contents can give very different values."], "caution": "Some of these results are doubtful; see the notes after them.", "substrate": {"formula": "SiC", "space_group": "F-43m", "lattice_lengths_A": [4.35, 4.35, 4.35], "face": "(110)", "cells_in_the_ending": 1, "outer_planes_before_relaxing": "SiC, SiC at 1.5 Å", "on_the_relaxed_bare_face": "each element's outermost atom lies at a depth of 0.0 Å for C and 0.2 Å for Si", "hse06_gap_eV": 2.22, "r2scan_rvv10_gap_without_spin_orbit_coupling_eV": 1.68, "spin_orbit_coupling_included": false, "bare_ionisation_energy_eV": 6.72, "bare_electron_affinity_eV": 4.49}, "film": {"formula": "NdGaO3", "space_group": "Pnma", "lattice_lengths_A": [5.503, 7.708, 5.423], "face": "(100)", "cells_in_the_ending": 1, "outer_planes_before_relaxing": "O, O at 0.4 Å, NdGa₂O at 1.5 Å, NdO at 1.8 Å (the cut goes through a plane of O₂, and leaves it partly filled, with O)", "on_the_relaxed_bare_face": "each element's outermost atom lies at a depth of 0.0 Å for O, 0.7 Å for Nd and 1.0 Å for Ga", "note": "The lattice lengths are the unstrained crystal's, and the bare levels the strained film's.", "hse06_gap_eV": 5.68, "r2scan_rvv10_gap_without_spin_orbit_coupling_eV": 4.63, "spin_orbit_coupling_included": true, "bare_ionisation_energy_eV": 7.62, "bare_electron_affinity_eV": 1.95}, "fit": "1 cell of NdGaO₃(100) on 3 of SiC(110), with [001] along [1-1-2], in 40.1 Å² and 142 atoms; the film is strained by −1.8% and −2.2% in the plane and +1.7% along its normal", "values": {"valence_offset_eV": -2.49, "conduction_offset_eV": 0.96, "work_of_separation_J_per_m2": 3.6, "shortest_distance_across_A": 1.67, "interface_dipole_eV": -1.59, "alignment": "straddling (type I), with the lower conduction edge in SiC and the higher valence edge in SiC"}, "standard_errors": {"valence_offset_eV": 0.02, "conduction_offset_eV": 0.02, "interface_dipole_eV": 0.01}, "definitions": {"valence_offset_eV": "The film's valence edge less the substrate's.", "conduction_offset_eV": "The film's conduction edge less the substrate's.", "work_of_separation_J_per_m2": "The energy to part the interface into two relaxed slabs, with the film still strained.", "shortest_distance_across_A": "The shortest distance between an atom of the substrate and one of the film.", "interface_dipole_eV": "How far joining raises the film's levels against the substrate's, from where a common vacuum level puts them.", "standard_errors": "Rough allowances for tied endings or joined cells, a field in a slab, charge in r²SCAN's bands or a semimetal's gap on the k-mesh. They aren't statistical, and leave out the method's own error."}, "search": ["the learned potential PET-MAD, with D3's dispersion, relaxed 64 placings of 2 pairs of endings, and has a work of separation of 3.62 J/m² for this one, against its own bare slabs", "SiC ends, before relaxing and in one cell of its face, in SiC, SiC at 1.5 Å", "NdGaO₃ ends, before relaxing and in one cell of its face, in O, O at 0.4 Å, NdGa₂O at 1.5 Å, NdO at 1.8 Å (the cut goes through a plane of O₂, and leaves it partly filled, with O)", "the potential has no spin, and was given La in place of Nd"], "other_endings": ["with NdGaO₃ ending in O₂, NdGa₂O at 1.1 Å, NdO at 1.3 Å, O₂ at 2.3 Å, the search's own cells rank 0.05 J/m² behind in the same DFT, and that pair was taken no further", "another pair of endings ties with the first, in this ranking or in the potential's alone, so its values could have come first"], "bonding": "shortest distance across 1.67 Å (O–Si, the film's atom first); contacts within 1.17 times their covalent radii and 0.7 Å of both atoms' shortest: O–Si 7.5 per nm² at 1.67–1.75 Å, Ga–C 5.0 per nm² at 2.07–2.19 Å, Nd–C 2.5 per nm² at 2.48 Å", "structure": {"cell_A": [[3.076, 4.35, 0.0], [-6.152, 4.35, 0.0], [0.0, 0.0, 50.4]], "symbols": "Si C Si C Si C Si C Si C Si C Si C Si C Si C Si C Si C Si C Si C Si C Si C Si C Si C Si C Si C Si C Si C Si C Si C Si C Si C Si C Si C Si C Si C Si C Si C Si C Si C Si C Si C Si C O O Nd O Ga Ga O Nd O O O O Nd O Ga Ga O Nd O O O O Nd O Ga Ga O Nd O O O O Nd O Ga Ga O Nd O O O O Nd O Ga Ga O Nd O O O O Nd O Ga Ga O Nd O O O O Nd O Ga Ga O Nd O O", "substrate_atoms": 72, "positions_from_the_learned_potential_A": [[-1.54, 6.3, 6.8], [-3.08, 5.48, 6.56], [-3.08, 4.35, 8.03], [-4.62, 3.29, 8.07], [-1.54, 6.52, 9.64], [-3.08, 5.43, 9.61], [-3.08, 4.35, 11.15], [-4.62, 3.27, 11.16], [-1.54, 6.53, 12.69], [-3.08, 5.44, 12.69], [-3.08, 4.35, 14.23], [-1.54, 7.61, 14.23], [-1.54, 6.53, 15.77], [-3.08, 5.44, 15.77], [-3.08, 4.35, 17.3], [-1.54, 7.61, 17.3], [-1.53, 6.53, 18.85], [-3.08, 5.45, 18.84], [-3.07, 4.36, 20.36], [-4.61, 3.26, 20.39], [-1.54, 6.53, 21.94], [-3.08, 5.46, 21.91], [-3.0, 4.26, 23.32], [-4.61, 3.3, 23.51], [-4.62, 6.3, 6.8], [-0.0, 1.13, 6.56], [-0.0, 0.0, 8.03], [1.54, 3.29, 8.07], [-4.62, 6.52, 9.64], [-0.0, 1.08, 9.61], [-0.0, 0.0, 11.15], [1.54, 3.27, 11.16], [-4.61, 6.53, 12.69], [0.0, 1.09, 12.69], [-6.15, 4.35, 14.23], [1.54, 3.26, 14.23], [1.54, 2.18, 15.77], [0.0, 1.09, 15.77], [-6.15, 4.35, 17.3], [1.54, 3.26, 17.3], [1.54, 2.18, 18.85], [-0.0, 1.09, 18.83], [-3.07, 8.69, 20.36], [1.53, 3.26, 20.41], [1.53, 2.17, 21.98], [0.01, 1.08, 21.87], [3.03, 4.33, 23.34], [1.52, 3.28, 23.5], [-1.54, 1.95, 6.8], [-0.0, 5.48, 6.56], [-0.0, 4.35, 8.03], [-1.54, 3.29, 8.07], [-1.54, 2.17, 9.64], [-0.0, 5.43, 9.61], [-0.0, 4.35, 11.15], [-1.54, 3.27, 11.16], [-1.54, 2.18, 12.69], [0.0, 5.44, 12.69], [0.0, 4.35, 14.23], [-1.54, 3.26, 14.23], [-1.54, 2.18, 15.77], [0.0, 5.44, 15.77], [0.0, 4.35, 17.3], [-1.54, 3.26, 17.3], [-1.54, 2.17, 18.83], [0.0, 5.44, 18.84], [-0.01, 4.35, 20.38], [-1.54, 3.26, 20.34], [-1.53, 2.16, 21.88], [-0.0, 5.46, 21.91], [-0.02, 4.28, 23.37], [-1.52, 3.25, 23.31], [0.19, 2.33, 43.84], [-3.82, 3.13, 43.76], [-4.95, 4.95, 42.77], [-0.3, 4.88, 42.92], [-1.66, 6.2, 42.73], [1.1, 3.66, 42.81], [-3.31, 7.31, 42.89], [-1.82, 2.79, 42.68], [0.69, 2.75, 41.22], [-2.76, 4.98, 41.66], [1.94, 5.06, 41.36], [-0.97, 6.88, 41.05], [-3.33, 7.11, 40.12], [-1.61, 3.05, 39.99], [-3.29, 3.87, 39.91], [-0.25, 1.73, 39.91], [-4.99, 4.75, 39.93], [-0.16, 4.95, 39.79], [0.88, 2.78, 38.65], [-2.61, 5.27, 38.75], [-1.05, 0.93, 38.28], [-3.77, 2.81, 38.28], [-4.81, 4.99, 37.37], [-0.41, 4.65, 37.22], [-1.76, 6.04, 37.12], [1.31, 3.86, 37.12], [-3.12, 7.42, 37.01], [-1.79, 2.73, 36.86], [0.61, 2.44, 35.95], [-2.83, 4.91, 35.95], [1.79, 4.92, 35.48], [-0.93, 6.79, 35.49], [-3.33, 7.08, 34.57], [-1.58, 3.07, 34.42], [-3.3, 3.86, 34.32], [-0.23, 1.69, 34.32], [-5.02, 4.65, 34.21], [-0.19, 4.99, 34.07], [0.84, 2.81, 33.15], [-2.59, 5.29, 33.15], [-1.05, 0.93, 32.69], [-3.77, 2.81, 32.68], [-4.81, 4.99, 31.77], [-0.41, 4.65, 31.62], [-1.76, 6.04, 31.52], [1.31, 3.86, 31.52], [-3.12, 7.42, 31.42], [-1.79, 2.73, 31.27], [0.61, 2.44, 30.35], [-2.83, 4.91, 30.35], [1.73, 4.89, 29.88], [-0.97, 6.83, 29.81], [-3.33, 7.1, 28.82], [-1.58, 2.98, 28.77], [-3.26, 3.9, 28.8], [-0.27, 1.64, 28.73], [-5.0, 4.74, 28.6], [-0.23, 5.04, 28.37], [0.59, 2.83, 27.13], [-2.52, 5.1, 27.59], [1.85, 5.15, 27.16], [-3.66, 2.65, 26.75], [-4.62, 5.05, 26.22], [-0.04, 5.03, 24.94], [-1.65, 6.48, 25.19], [1.62, 3.88, 25.64], [-3.05, 7.29, 26.25], [-1.54, 2.8, 25.81], [-2.78, 5.03, 24.79], [-0.27, 0.91, 24.71]], "relaxed_positions_A": [[-1.54, 6.3, 6.8], [-3.08, 5.48, 6.56], [-3.08, 4.35, 8.03], [-4.62, 3.29, 8.07], [-1.54, 6.52, 9.64], [-3.08, 5.43, 9.61], [-3.08, 4.35, 11.15], [-4.62, 3.27, 11.16], [-1.54, 6.53, 12.69], [-3.08, 5.44, 12.69], [-3.08, 4.35, 14.23], [-1.54, 7.61, 14.23], [-1.54, 6.53, 15.77], [-3.08, 5.44, 15.77], [-3.08, 4.35, 17.3], [-1.54, 7.61, 17.3], [-1.54, 6.52, 18.85], [-3.08, 5.44, 18.85], [-3.07, 4.35, 20.37], [-4.61, 3.26, 20.4], [-1.54, 6.53, 21.95], [-3.08, 5.46, 21.93], [-3.01, 4.26, 23.34], [-4.61, 3.3, 23.53], [-4.62, 6.3, 6.8], [-0.0, 1.13, 6.56], [-0.0, 0.0, 8.03], [1.54, 3.29, 8.07], [-4.62, 6.52, 9.64], [-0.0, 1.08, 9.61], [-0.0, 0.0, 11.15], [1.54, 3.27, 11.16], [-4.61, 6.53, 12.69], [0.0, 1.09, 12.69], [-6.15, 4.35, 14.23], [1.54, 3.26, 14.23], [1.54, 2.18, 15.77], [0.0, 1.09, 15.77], [-6.15, 4.35, 17.3], [1.54, 3.26, 17.3], [1.53, 2.18, 18.86], [-0.0, 1.09, 18.84], [-3.07, 8.69, 20.36], [1.53, 3.26, 20.42], [1.53, 2.17, 21.99], [0.01, 1.08, 21.88], [3.03, 4.34, 23.36], [1.52, 3.3, 23.52], [-1.54, 1.95, 6.8], [-0.0, 5.48, 6.56], [-0.0, 4.35, 8.03], [-1.54, 3.29, 8.07], [-1.54, 2.17, 9.64], [-0.0, 5.43, 9.61], [-0.0, 4.35, 11.15], [-1.54, 3.27, 11.16], [-1.54, 2.18, 12.69], [0.0, 5.44, 12.69], [0.0, 4.35, 14.23], [-1.54, 3.26, 14.23], [-1.54, 2.18, 15.77], [0.0, 5.44, 15.77], [0.0, 4.35, 17.3], [-1.54, 3.26, 17.3], [-1.54, 2.17, 18.83], [0.0, 5.44, 18.84], [-0.01, 4.35, 20.38], [-1.54, 3.26, 20.35], [-1.53, 2.16, 21.89], [-0.01, 5.46, 21.93], [-0.03, 4.29, 23.38], [-1.52, 3.25, 23.33], [0.2, 2.3, 43.7], [-3.81, 3.11, 43.62], [-4.93, 4.92, 42.63], [-0.29, 4.85, 42.79], [-1.64, 6.17, 42.59], [1.11, 3.63, 42.67], [-3.29, 7.28, 42.76], [-1.81, 2.76, 42.54], [0.71, 2.72, 41.08], [-2.74, 4.95, 41.52], [1.96, 5.03, 41.22], [-0.96, 6.85, 40.92], [-3.31, 7.08, 39.98], [-1.59, 3.02, 39.85], [-3.27, 3.84, 39.77], [-0.23, 1.7, 39.77], [-4.98, 4.72, 39.79], [-0.14, 4.93, 39.66], [0.89, 2.75, 38.51], [-2.59, 5.24, 38.61], [-1.04, 0.9, 38.14], [-3.76, 2.78, 38.14], [-4.79, 4.97, 37.23], [-0.39, 4.62, 37.08], [-1.75, 6.01, 36.98], [1.33, 3.83, 36.98], [-3.1, 7.4, 36.87], [-1.78, 2.7, 36.72], [0.62, 2.41, 35.81], [-2.81, 4.89, 35.81], [1.8, 4.89, 35.34], [-0.91, 6.76, 35.35], [-3.32, 7.05, 34.43], [-1.56, 3.04, 34.28], [-3.28, 3.83, 34.18], [-0.21, 1.66, 34.18], [-5.0, 4.62, 34.08], [-0.18, 4.97, 33.93], [0.85, 2.78, 33.01], [-2.58, 5.26, 33.01], [-1.04, 0.9, 32.55], [-3.76, 2.78, 32.55], [-4.79, 4.97, 31.63], [-0.39, 4.62, 31.48], [-1.75, 6.01, 31.38], [1.33, 3.83, 31.38], [-3.1, 7.4, 31.28], [-1.78, 2.7, 31.13], [0.62, 2.41, 30.21], [-2.81, 4.89, 30.22], [1.7, 4.9, 29.78], [-0.91, 6.78, 29.71], [-3.31, 7.05, 28.75], [-1.52, 3.02, 28.72], [-3.24, 3.84, 28.63], [-0.27, 1.62, 28.62], [-5.01, 4.67, 28.52], [-0.22, 5.01, 28.3], [0.61, 2.77, 27.09], [-2.5, 5.14, 27.52], [1.79, 5.15, 27.11], [-3.59, 2.69, 26.78], [-4.62, 5.01, 26.19], [-0.07, 5.01, 24.98], [-1.64, 6.46, 25.22], [1.64, 3.86, 25.63], [-2.99, 7.34, 26.27], [-1.51, 2.77, 25.76], [-2.79, 5.01, 24.82], [-0.24, 0.94, 24.72]], "largest_force_eV_per_A": 0.022}, "notes_on_the_results": {"warnings": ["Alone, the slab of SiC has states deep in its gap, as a face that isn't fully reconstructed does. Its bare levels, the dipole and the work may therefore be far from a real surface's, and so may the line-up where the crystals hardly bond.", "NdGaO₃'s bare levels, and so the dipole, are those of its partly filled plane, and may be far from a real surface's. So may the line-up, where the crystals hardly bond.", "The joined cell has rearranged, moving an atom of O in NdGaO₃ by 1.2 Å, and another search could end elsewhere.", "Alone, the slab of NdGaO₃ has rearranged, moving an atom of O by 2.6 Å. Its bare levels are that slab's, and the work is measured against it.", "The joined cell is the search's own, and wasn't started again from the lower bare film, so it may not be the lowest. A lower one would have a higher work, and could have another line-up and dipole.", "The comparison with measurements had each search's own bare slabs and joined cell, so it doesn't test a work that is found this way."]}, "run_times": ["structure search with the learned potential PET-MAD and D3 (142 atoms): 538 s on 16 vCPUs (AMD EPYC).", "r²SCAN+rVV10 potentials and edges of a bulk crystal in our DFT code, 2 runs (2 to 20 atoms): 6 s each on 16 vCPUs (AMD EPYC, Intel Xeon).", "HSE06 band edges of a bulk crystal in our DFT code (2 atoms): 8 s on 16 vCPUs (Intel Xeon).", "HSE06 band edges of a bulk crystal in our DFT code (20 atoms): 39 s on 60 vCPUs (Intel Xeon).", "r²SCAN+rVV10 relaxation of a slab in our DFT code, 5 runs (70 to 142 atoms): 46 to 439 s each on 16 vCPUs (Intel Xeon).", "r²SCAN+rVV10 single point of a slab in our DFT code, 5 runs (70 to 142 atoms): 28 to 151 s each on 16 vCPUs (AMD EPYC, Intel Xeon).", "r²SCAN+rVV10 relaxation of the film that starts from the table's slab in our DFT code (70 atoms): 132 s on 16 vCPUs (Intel Xeon).", "r²SCAN+rVV10 single point of the film that starts from the table's slab in our DFT code (70 atoms): 81 s on 16 vCPUs (Intel Xeon).", "HSE06 band edges of SiC, at listed points and over the zone, in our DFT code (2 atoms): 7 s on 16 vCPUs (Intel Xeon).", "HSE06 band edges of NdGaO₃, at listed points and over the zone, in our DFT code (20 atoms): 16 s on 16 vCPUs (AMD EPYC)."]}